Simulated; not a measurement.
{"material": "P2/c ScNbO₄(010) on P6₃/mmc BaNiO₃(11-20)", "family": "junctions of semiconductors and insulators", "design": {"substrate": "BaNiO3", "film": "ScNbO4", "fit": 1}, "method": "One abrupt interface between two stoichiometric slabs in vacuum, at 0 K, with the film strained to the substrate. Indices are on the axes of each space group's standard setting. Each crystal was relaxed beforehand in r²SCAN+rVV10 in VASP. The learned potential PET-MAD ranked its faces and endings, and with D3 chose the arrangement, and but for magnetic metals and some other magnets set the film's thinning and inner displacements and each slab's far face, which DFT holds as they are. r²SCAN+rVV10 in our DFT code (PAW, 480 eV, dipole correction) relaxed up to 6 Å on each side of the interface, and the same atoms of each slab alone, for up to three pairs of endings. The values are those of the pair with the highest work of separation less the cost of its two cuts, which is the potential's less what the bare slabs gain in DFT. Band edges are those of the unstrained bulk crystals in HSE06, plus any spin–orbit shift from r²SCAN in VASP, lined up by the atoms' potentials in each slab's middle, and followed to the interface along any field there.", "check_against_measurements": {"summary": "The valence offsets were compared with published measurements on 103 pairs, whatever face was measured, and the conduction offsets on 40, many of them derived from measured gaps. They were 0.91 and 0.93 eV off (root mean square). Half of the valence offsets were within 0.38 eV, but 19 missed by over 1 eV, and the worst by 3.9 eV. Sorted afterwards, those with a face that is said to be made neutral by a partly filled plane, or with a warning of a field, did no better than predicting no change, and those with a gap of over 6 eV were about 1.2 eV off. The work and the dipole are unchecked. About a fifth of the library was added after this comparison: most of its magnets, ordered alloys and semimetals, every crystal of over 24 atoms, and those with Pr, Nd or a noble gas.", "properties": {"valence offset": {"bar": "missed, with a mean error in a change of 0.92 eV, against a bar of 0.35 and 1.76 for predicting no change", "least_change_taken_as_resolved": "0.95 eV"}, "conduction offset": {"bar": "missed, with a mean error in a change of 0.70 eV, against a bar of 0.35 and 1.42 for predicting no change", "least_change_taken_as_resolved": "0.95 eV"}}}, "warnings": ["Nothing tests how far the two crystals would react in time, or whether this interface could be grown. Other faces, endings or oxygen contents can give very different values."], "caution": "Some of these results are doubtful; see the notes after them.", "substrate": {"formula": "BaNiO3", "space_group": "P6_3/mmc", "lattice_lengths_A": [5.616, 5.616, 4.764], "face": "(11-20)", "cells_in_the_ending": 1, "outer_planes_before_relaxing": "O₂, Ba₂Ni₂O₂ at 1.2 Å, O₂ at 2.5 Å, O₂ at 2.8 Å", "on_the_relaxed_bare_face": "each element's outermost atom lies at a depth of 0.0 Å for O, 1.2 Å for Ni and 1.2 Å for Ba", "hse06_gap_eV": 3.2, "r2scan_rvv10_gap_without_spin_orbit_coupling_eV": 1.62, "spin_orbit_coupling_included": true, "bare_ionisation_energy_eV": 7.12, "bare_electron_affinity_eV": 3.92}, "film": {"formula": "ScNbO4", "space_group": "P2/c", "lattice_lengths_A": [4.818, 5.673, 5.089], "face": "(010)", "cells_in_the_ending": 1, "outer_planes_before_relaxing": "O₂, Sc at 0.4 Å, Nb at 1.2 Å, O₂ at 1.6 Å", "on_the_relaxed_bare_face": "each element's outermost atom lies at a depth of 0.0 Å for O, 0.6 Å for Sc and 1.1 Å for Nb", "note": "The lattice lengths are the unstrained crystal's, and the bare levels the strained film's.", "hse06_gap_eV": 5.14, "r2scan_rvv10_gap_without_spin_orbit_coupling_eV": 4.0, "spin_orbit_coupling_included": true, "bare_ionisation_energy_eV": 7.89, "bare_electron_affinity_eV": 2.75}, "fit": "2 cells of ScNbO₄(010) on 1 of BaNiO₃(11-20), with [100] along [0001], in 46.3 Å² and 176 atoms; the film is strained by −0.8% and −4.7% in the plane and +3.0% along its normal", "values": {"valence_offset_eV": 0.35, "conduction_offset_eV": 2.29, "work_of_separation_J_per_m2": 1.39, "shortest_distance_across_A": 2.17, "interface_dipole_eV": 1.12, "alignment": "staggered (type II), with the lower conduction edge in BaNiO₃ and the higher valence edge in ScNbO₄"}, "standard_errors": {}, "definitions": {"valence_offset_eV": "The film's valence edge less the substrate's.", "conduction_offset_eV": "The film's conduction edge less the substrate's.", "work_of_separation_J_per_m2": "The energy to part the interface into two relaxed slabs, with the film still strained.", "shortest_distance_across_A": "The shortest distance between an atom of the substrate and one of the film.", "interface_dipole_eV": "How far joining raises the film's levels against the substrate's, from where a common vacuum level puts them."}, "search": ["the learned potential PET-MAD, with D3's dispersion, relaxed 32 placings, and has a work of separation of 1.46 J/m² for this one", "BaNiO₃ ends, before relaxing and in one cell of its face, in O₂, Ba₂Ni₂O₂ at 1.2 Å, O₂ at 2.5 Å, O₂ at 2.8 Å", "ScNbO₄ ends, before relaxing and in one cell of its face, in O₂, Sc at 0.4 Å, Nb at 1.2 Å, O₂ at 1.6 Å"], "other_endings": [], "bonding": "shortest distance across 2.17 Å (Sc–O, the film's atom first); contacts within 1.17 times their covalent radii and 0.7 Å of both atoms' shortest: Sc–O 4.3 per nm² at 2.17 Å, O–Ba 4.3 per nm² at 2.66 Å", "structure": {"cell_A": [[4.764, 0.0, 0.0], [0.0, 9.726, 0.0], [0.0, 0.0, 60.48]], "symbols": "O O Ba Ba Ni Ni O O O O O O Ba Ba Ni Ni O O O O O O Ba Ba Ni Ni O O O O O O Ba Ba Ni Ni O O O O O O Ba Ba Ni Ni O O O O O O Ba Ba Ni Ni O O O O O O Ba Ba Ni Ni O O O O O O Ba Ba Ni Ni O O O O O O Sc Nb O O O O Nb Sc O O O O Sc Nb O O O O Nb Sc O O O O Sc Nb O O O O Nb Sc O O O O Sc Nb O O O O Nb Sc O O O O Sc Nb O O O O Nb Sc O O O O Sc Nb O O O O Nb Sc O O O O Sc Nb O O O O Nb Sc O O O O Sc Nb O O O O Nb Sc O O", "substrate_atoms": 80, "positions_from_the_learned_potential_A": [[1.18, 9.01, 7.46], [3.56, 0.71, 7.46], [1.19, 6.75, 8.7], [3.56, 2.98, 8.71], [2.37, 0.0, 8.64], [4.75, 0.0, 8.64], [3.56, 8.26, 8.68], [1.18, 1.46, 8.68], [3.56, 0.74, 9.94], [1.18, 8.98, 9.94], [1.19, 4.15, 10.04], [3.57, 5.58, 10.04], [1.18, 1.58, 11.45], [3.57, 8.14, 11.45], [2.38, 4.86, 11.31], [0.0, 4.86, 11.31], [3.57, 3.42, 11.33], [1.19, 6.31, 11.34], [3.57, 5.57, 12.57], [1.19, 4.16, 12.57], [1.19, 9.01, 12.99], [3.57, 0.72, 12.99], [1.19, 6.48, 14.24], [3.57, 3.24, 14.24], [2.38, 0.0, 14.24], [0.0, 0.0, 14.24], [3.57, 8.28, 14.24], [1.19, 1.44, 14.24], [3.57, 0.72, 15.49], [1.19, 9.01, 15.49], [1.19, 4.14, 15.8], [3.57, 5.58, 15.8], [1.19, 1.62, 17.05], [3.57, 8.11, 17.05], [2.38, 4.86, 17.05], [0.0, 4.86, 17.05], [3.57, 3.42, 17.05], [1.19, 6.31, 17.05], [3.57, 5.58, 18.3], [1.19, 4.14, 18.3], [1.19, 9.01, 18.61], [3.57, 0.72, 18.61], [1.19, 6.48, 19.86], [3.57, 3.24, 19.86], [2.38, 0.0, 19.86], [0.0, 0.0, 19.86], [3.57, 8.28, 19.86], [1.19, 1.44, 19.86], [3.57, 0.72, 21.11], [1.19, 9.01, 21.11], [1.19, 4.14, 21.42], [3.57, 5.58, 21.42], [1.19, 1.62, 22.67], [3.57, 8.11, 22.67], [2.38, 4.86, 22.67], [0.0, 4.86, 22.67], [3.57, 3.42, 22.67], [1.19, 6.31, 22.67], [3.57, 5.58, 23.92], [1.19, 4.14, 23.92], [1.23, 9.02, 24.33], [3.62, 0.7, 24.33], [1.19, 6.49, 25.44], [3.57, 3.24, 25.44], [2.43, 9.73, 25.58], [0.04, 9.72, 25.58], [3.62, 8.28, 25.56], [1.24, 1.44, 25.56], [3.62, 0.71, 26.85], [1.24, 9.02, 26.85], [1.18, 4.14, 27.0], [3.52, 5.59, 27.0], [1.21, 1.81, 28.3], [3.55, 7.91, 28.3], [2.35, 4.86, 28.27], [4.73, 4.86, 28.21], [3.54, 3.41, 28.17], [1.16, 6.31, 28.18], [3.59, 5.56, 29.49], [1.11, 4.16, 29.49], [1.21, 3.9, 53.01], [3.48, 5.8, 53.02], [4.73, 7.28, 52.4], [2.34, 4.85, 51.9], [1.26, 6.35, 51.29], [3.43, 8.21, 51.3], [3.42, 5.77, 50.16], [1.28, 3.93, 50.16], [2.35, 7.28, 49.61], [4.73, 4.85, 48.91], [3.6, 8.05, 48.46], [1.11, 6.51, 48.45], [1.11, 4.09, 47.18], [3.59, 5.61, 47.18], [4.73, 7.28, 46.77], [2.35, 4.85, 46.0], [1.29, 6.39, 45.5], [3.41, 8.17, 45.5], [3.41, 5.74, 44.32], [1.29, 3.96, 44.32], [2.35, 7.28, 43.82], [4.73, 4.85, 43.05], [3.59, 8.04, 42.64], [1.11, 6.52, 42.64], [1.11, 4.09, 41.34], [3.59, 5.61, 41.33], [4.73, 7.28, 40.92], [2.35, 4.85, 40.16], [1.29, 6.39, 39.65], [3.41, 8.17, 39.65], [3.41, 5.74, 38.48], [1.29, 3.96, 38.48], [2.35, 7.28, 37.97], [4.73, 4.85, 37.21], [3.59, 8.04, 36.8], [1.11, 6.52, 36.79], [1.1, 4.09, 35.48], [3.61, 5.61, 35.48], [0.0, 7.27, 35.06], [2.35, 4.85, 34.31], [1.37, 6.42, 33.83], [3.56, 8.29, 33.8], [3.48, 5.73, 32.58], [1.21, 3.97, 32.59], [2.45, 7.27, 32.09], [4.73, 4.85, 31.16], [3.52, 8.39, 30.95], [1.16, 6.58, 31.03], [1.21, 8.77, 53.01], [3.48, 0.94, 53.02], [4.73, 2.41, 52.4], [2.34, 9.71, 51.9], [1.26, 1.48, 51.29], [3.43, 3.35, 51.3], [3.42, 0.91, 50.16], [1.28, 8.8, 50.16], [2.35, 2.42, 49.61], [4.73, 9.71, 48.91], [3.6, 3.19, 48.46], [1.11, 1.64, 48.45], [1.11, 8.95, 47.18], [3.59, 0.75, 47.18], [4.73, 2.42, 46.77], [2.35, 9.71, 46.0], [1.29, 1.53, 45.5], [3.41, 3.31, 45.5], [3.41, 0.88, 44.32], [1.29, 8.83, 44.32], [2.35, 2.42, 43.82], [4.73, 9.71, 43.05], [3.59, 3.18, 42.64], [1.11, 1.65, 42.64], [1.11, 8.95, 41.34], [3.59, 0.75, 41.33], [4.73, 2.42, 40.92], [2.35, 9.71, 40.16], [1.29, 1.53, 39.65], [3.41, 3.31, 39.65], [3.41, 0.88, 38.48], [1.29, 8.83, 38.48], [2.35, 2.42, 37.97], [4.73, 9.71, 37.21], [3.59, 3.18, 36.8], [1.11, 1.65, 36.79], [1.12, 8.92, 35.57], [3.58, 0.78, 35.57], [4.69, 2.44, 35.06], [2.35, 9.72, 34.39], [1.14, 1.42, 33.8], [3.33, 3.28, 33.82], [3.33, 0.97, 32.81], [1.37, 8.74, 32.81], [2.25, 2.44, 32.09], [4.73, 9.72, 31.92], [3.53, 3.12, 31.02], [1.18, 1.32, 30.95]], "relaxed_positions_A": [[1.18, 9.01, 7.46], [3.56, 0.71, 7.46], [1.19, 6.75, 8.7], [3.56, 2.98, 8.71], [2.37, 0.0, 8.64], [4.75, 0.0, 8.64], [3.56, 8.26, 8.68], [1.18, 1.46, 8.68], [3.56, 0.74, 9.94], [1.18, 8.98, 9.94], [1.19, 4.15, 10.04], [3.57, 5.58, 10.04], [1.18, 1.58, 11.45], [3.57, 8.14, 11.45], [2.38, 4.86, 11.31], [0.0, 4.86, 11.31], [3.57, 3.42, 11.33], [1.19, 6.31, 11.34], [3.57, 5.57, 12.57], [1.19, 4.16, 12.57], [1.19, 9.01, 12.99], [3.57, 0.72, 12.99], [1.19, 6.48, 14.24], [3.57, 3.24, 14.24], [2.38, 0.0, 14.24], [0.0, 0.0, 14.24], [3.57, 8.28, 14.24], [1.19, 1.44, 14.24], [3.57, 0.72, 15.49], [1.19, 9.01, 15.49], [1.19, 4.14, 15.8], [3.57, 5.58, 15.8], [1.19, 1.62, 17.05], [3.57, 8.11, 17.05], [2.38, 4.86, 17.05], [0.0, 4.86, 17.05], [3.57, 3.42, 17.05], [1.19, 6.31, 17.05], [3.57, 5.58, 18.3], [1.19, 4.14, 18.3], [1.19, 9.01, 18.61], [3.57, 0.72, 18.61], [1.19, 6.48, 19.86], [3.57, 3.24, 19.86], [2.38, 0.0, 19.86], [0.0, 0.0, 19.86], [3.57, 8.28, 19.86], [1.19, 1.44, 19.86], [3.57, 0.72, 21.11], [1.19, 9.01, 21.11], [1.19, 4.14, 21.42], [3.57, 5.58, 21.42], [1.19, 1.62, 22.67], [3.57, 8.11, 22.67], [2.38, 4.86, 22.67], [0.0, 4.86, 22.67], [3.57, 3.42, 22.67], [1.19, 6.31, 22.67], [3.57, 5.58, 23.92], [1.19, 4.14, 23.92], [1.24, 9.02, 24.3], [3.62, 0.71, 24.3], [1.19, 6.49, 25.46], [3.57, 3.24, 25.46], [2.43, 9.73, 25.55], [0.05, 9.73, 25.55], [3.62, 8.29, 25.53], [1.24, 1.44, 25.54], [3.62, 0.71, 26.81], [1.24, 9.02, 26.81], [1.18, 4.13, 26.97], [3.52, 5.59, 26.97], [1.22, 1.8, 28.31], [3.55, 7.92, 28.31], [2.35, 4.86, 28.24], [4.73, 4.86, 28.19], [3.54, 3.42, 28.15], [1.16, 6.3, 28.15], [3.58, 5.56, 29.45], [1.12, 4.16, 29.45], [1.2, 3.91, 53.01], [3.47, 5.8, 53.01], [4.73, 7.28, 52.39], [2.34, 4.85, 51.89], [1.26, 6.35, 51.28], [3.43, 8.22, 51.29], [3.42, 5.77, 50.15], [1.28, 3.94, 50.15], [2.35, 7.28, 49.61], [4.73, 4.86, 48.9], [3.59, 8.06, 48.45], [1.11, 6.51, 48.45], [1.11, 4.09, 47.17], [3.59, 5.62, 47.17], [4.73, 7.28, 46.76], [2.35, 4.85, 46.0], [1.29, 6.4, 45.49], [3.41, 8.17, 45.49], [3.41, 5.74, 44.31], [1.29, 3.97, 44.31], [2.35, 7.28, 43.81], [4.73, 4.85, 43.05], [3.59, 8.05, 42.64], [1.11, 6.52, 42.63], [1.11, 4.09, 41.33], [3.59, 5.62, 41.33], [4.73, 7.28, 40.91], [2.35, 4.85, 40.15], [1.29, 6.4, 39.64], [3.41, 8.17, 39.65], [3.41, 5.74, 38.47], [1.29, 3.97, 38.47], [2.35, 7.28, 37.96], [4.73, 4.85, 37.2], [3.59, 8.05, 36.79], [1.11, 6.52, 36.78], [1.09, 4.1, 35.46], [3.6, 5.61, 35.46], [0.0, 7.27, 35.06], [2.35, 4.86, 34.3], [1.38, 6.43, 33.81], [3.57, 8.29, 33.78], [3.49, 5.73, 32.55], [1.21, 3.98, 32.55], [2.44, 7.27, 32.08], [4.73, 4.85, 31.15], [3.52, 8.4, 30.93], [1.17, 6.58, 31.0], [1.2, 8.77, 53.01], [3.47, 0.94, 53.01], [4.73, 2.42, 52.39], [2.34, 9.72, 51.89], [1.26, 1.49, 51.28], [3.43, 3.35, 51.29], [3.42, 0.91, 50.15], [1.28, 8.8, 50.15], [2.35, 2.42, 49.61], [4.73, 9.72, 48.9], [3.59, 3.19, 48.45], [1.11, 1.65, 48.45], [1.11, 8.95, 47.17], [3.59, 0.75, 47.17], [4.73, 2.42, 46.76], [2.35, 9.72, 46.0], [1.29, 1.53, 45.49], [3.41, 3.31, 45.49], [3.41, 0.88, 44.31], [1.29, 8.83, 44.31], [2.35, 2.42, 43.81], [4.73, 9.72, 43.05], [3.59, 3.18, 42.64], [1.11, 1.66, 42.63], [1.11, 8.95, 41.33], [3.59, 0.75, 41.33], [4.73, 2.42, 40.91], [2.35, 9.72, 40.15], [1.29, 1.53, 39.64], [3.41, 3.31, 39.65], [3.41, 0.88, 38.47], [1.29, 8.83, 38.47], [2.35, 2.42, 37.96], [4.73, 9.72, 37.2], [3.59, 3.18, 36.79], [1.11, 1.66, 36.78], [1.12, 8.93, 35.55], [3.58, 0.78, 35.55], [4.69, 2.44, 35.06], [2.35, 9.72, 34.38], [1.13, 1.42, 33.78], [3.32, 3.28, 33.81], [3.32, 0.97, 32.79], [1.37, 8.74, 32.79], [2.26, 2.44, 32.08], [4.73, 9.72, 31.92], [3.52, 3.13, 31.0], [1.18, 1.32, 30.93]], "largest_force_eV_per_A": 0.048}, "notes_on_the_results": {"warnings": ["Alone, the slab of BaNiO₃ has states deep in its gap, as a face that isn't fully reconstructed does. Its bare levels, the dipole and the work may therefore be far from a real surface's, and so may the line-up where the crystals hardly bond.", "In the slab of ScNbO₄, the elements' potentials have shifted from the bulk's by amounts that differ by 0.34 eV, and their mean places its edges."]}, "run_times": ["structure search with the learned potential PET-MAD and D3 (176 atoms): 305 s on 16 vCPUs (Intel Xeon).", "r²SCAN+rVV10 potentials and edges of a bulk crystal in our DFT code, 2 runs (10 to 12 atoms): 5 s each on 16 vCPUs (AMD EPYC).", "HSE06 band edges of a bulk crystal in our DFT code, 2 runs (10 to 12 atoms): 7 to 9 s each on 16 vCPUs (AMD EPYC).", "r²SCAN+rVV10 relaxation of a slab in our DFT code, 3 runs (80 to 176 atoms): 89 to 558 s each on 16 vCPUs (Intel Xeon).", "r²SCAN+rVV10 single point of a slab in our DFT code, 3 runs (80 to 176 atoms): 66 to 223 s each on 16 vCPUs (Intel Xeon)."]}